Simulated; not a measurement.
{"material": "R3m InSe(0001) on P-3m1 Nd₂O₂Se(0001)", "family": "junctions of semiconductors and insulators", "design": {"substrate": "Nd2O2Se", "film": "InSe R3m", "fit": 1}, "method": "One abrupt interface between two stoichiometric slabs in vacuum, at 0 K, with the film strained to the substrate. Indices are on the axes of each space group's standard setting. Each crystal was relaxed beforehand in r²SCAN+rVV10 in VASP. The learned potential PET-MAD ranked its faces and endings, and with D3 chose the arrangement, and but for magnetic metals and some other magnets set the film's thinning and inner displacements and each slab's far face, which DFT holds as they are. r²SCAN+rVV10 in our DFT code (PAW, 480 eV, dipole correction) relaxed up to 6 Å on each side of the interface, and the same atoms of each slab alone, for up to three pairs of endings. The values are those of the pair with the highest work of separation less the cost of its two cuts, which is the potential's less what the bare slabs gain in DFT. Band edges are those of the unstrained bulk crystals in HSE06, plus any spin–orbit shift from r²SCAN in VASP, lined up by the atoms' potentials in each slab's middle, and followed to the interface along any field there.", "check_against_measurements": {"summary": "The valence offsets were compared with published measurements on 103 pairs, whatever face was measured, and the conduction offsets on 40, many of them derived from measured gaps. They were 0.91 and 0.93 eV off (root mean square). Half of the valence offsets were within 0.38 eV, but 19 missed by over 1 eV, and the worst by 3.9 eV. Sorted afterwards, those with a face that is said to be made neutral by a partly filled plane, or with a warning of a field, did no better than predicting no change, and those with a gap of over 6 eV were about 1.2 eV off. The work and the dipole are unchecked. About a fifth of the library was added after this comparison: most of its magnets, ordered alloys and semimetals, every crystal of over 24 atoms, and those with Pr, Nd or a noble gas.", "properties": {"valence offset": {"bar": "missed, with a mean error in a change of 0.92 eV, against a bar of 0.35 and 1.76 for predicting no change", "least_change_taken_as_resolved": "0.95 eV"}, "conduction offset": {"bar": "missed, with a mean error in a change of 0.70 eV, against a bar of 0.35 and 1.42 for predicting no change", "least_change_taken_as_resolved": "0.95 eV"}}}, "known_limit": "Our DFT code often warns that a k-mesh, which is shifted off Γ, lacks the crystal's symmetry. For 107 bulk crystals with that warning, the HSE06 gaps were within 0.1 eV of VASP's. Its effect on the slabs is untested.", "warnings": ["The 4f electrons of Nd are held in the core, as for a trivalent atom, by pslibrary's PAW files with an added f projector that was set by agreement with VASP.", "In real Nd₂O₂Se, 4f levels can lie inside this gap, which may then be narrower, and neither code has them.", "Nothing tests how far the two crystals would react in time, or whether this interface could be grown. Other faces, endings or oxygen contents can give very different values."], "caution": "Some of these results are doubtful; see the notes after them.", "substrate": {"formula": "Nd2O2Se", "space_group": "P-3m1", "lattice_lengths_A": [3.991, 3.991, 7.023], "face": "(0001)", "cells_in_the_ending": 1, "outer_planes_before_relaxing": "O, Nd at 0.6 Å, Se at 2.6 Å", "on_the_relaxed_bare_face": "each element's outermost atom lies at a depth of 0.0 Å for O, 0.6 Å for Nd and 2.6 Å for Se", "hse06_gap_eV": 2.98, "r2scan_rvv10_gap_without_spin_orbit_coupling_eV": 2.46, "spin_orbit_coupling_included": true, "bare_ionisation_energy_eV": 4.86, "bare_electron_affinity_eV": 1.88}, "film": {"formula": "InSe", "space_group": "R3m", "lattice_lengths_A": [4.022, 4.022, 25.297], "face": "(0001)", "cells_in_the_ending": 1, "outer_planes_before_relaxing": "Se, In at 1.3 Å", "on_the_relaxed_bare_face": "each element's outermost atom lies at a depth of 0.0 Å for Se and 1.3 Å for In", "note": "The lattice lengths are the unstrained crystal's, and the bare levels the strained film's.", "hse06_gap_eV": 1.12, "r2scan_rvv10_gap_without_spin_orbit_coupling_eV": 0.8, "spin_orbit_coupling_included": true, "bare_ionisation_energy_eV": 5.66, "bare_electron_affinity_eV": 4.53}, "fit": "1 cell of InSe(0001) on 1 of Nd₂O₂Se(0001), with [11-20] along [11-20], in 13.8 Å² and 27 atoms; the film is strained by −0.8% and −0.8% in the plane and +0.7% along its normal", "values": {"valence_offset_eV": -1.03, "conduction_offset_eV": -2.89, "work_of_separation_J_per_m2": 0.44, "shortest_distance_across_A": 3.35, "interface_dipole_eV": -0.23, "alignment": "staggered (type II), with the lower conduction edge in InSe and the higher valence edge in Nd₂O₂Se"}, "standard_errors": {"valence_offset_eV": 0.2, "conduction_offset_eV": 0.2, "interface_dipole_eV": 0.2}, "definitions": {"valence_offset_eV": "The film's valence edge less the substrate's.", "conduction_offset_eV": "The film's conduction edge less the substrate's.", "work_of_separation_J_per_m2": "The energy to part the interface into two relaxed slabs, with the film still strained.", "shortest_distance_across_A": "The shortest distance between an atom of the substrate and one of the film.", "interface_dipole_eV": "How far joining raises the film's levels against the substrate's, from where a common vacuum level puts them.", "standard_errors": "Rough allowances for tied endings, a field in a slab, charge in r²SCAN's bands or a semimetal's gap on the k-mesh. They aren't statistical, and leave out the method's own error."}, "search": ["the learned potential PET-MAD, with D3's dispersion, relaxed 32 placings, and has a work of separation of 0.64 J/m² for this one", "Nd₂O₂Se ends, before relaxing and in one cell of its face, in O, Nd at 0.6 Å, Se at 2.6 Å", "InSe ends, before relaxing and in one cell of its face, in Se, In at 1.3 Å", "the potential has no spin, and was given La in place of Nd"], "other_endings": [], "bonding": "shortest distance across 3.35 Å (Se–Nd, the film's atom first); contacts within 1.17 times their covalent radii and 0.7 Å of both atoms' shortest: Se–Nd 7.3 per nm² at 3.35 Å", "structure": {"cell_A": [[3.991, 0.0, 0.0], [-1.995, 3.456, 0.0], [0.0, 0.0, 60.48]], "symbols": "O Nd Se Nd O O Nd Se Nd O O Nd Se Nd O Se In In Se Se In In Se Se In In Se", "substrate_atoms": 15, "positions_from_the_learned_potential_A": [[-0.0, 2.3, 7.86], [1.99, 1.15, 8.44], [-0.0, 0.0, 10.54], [0.0, 2.3, 12.65], [2.0, 1.15, 13.25], [0.0, 2.3, 15.02], [2.0, 1.15, 15.62], [0.0, 0.0, 17.65], [0.0, 2.3, 19.67], [2.0, 1.15, 20.28], [0.0, 2.3, 22.04], [1.98, 1.14, 22.73], [1.99, 3.45, 24.79], [-0.01, 2.31, 26.94], [1.98, 1.15, 27.45], [1.9, 1.17, 52.62], [3.9, 0.01, 51.33], [3.9, 0.01, 48.54], [1.9, 1.16, 47.25], [3.9, 0.01, 44.12], [-0.09, 2.31, 42.84], [-0.09, 2.31, 40.05], [3.9, 0.01, 38.76], [-0.09, 2.31, 35.63], [1.9, 1.16, 34.37], [1.93, 1.16, 31.57], [-0.06, 2.31, 30.29]], "relaxed_positions_A": [[-0.0, 2.3, 7.86], [1.99, 1.15, 8.44], [-0.0, 0.0, 10.54], [0.0, 2.3, 12.65], [2.0, 1.15, 13.25], [0.0, 2.3, 15.02], [2.0, 1.15, 15.62], [0.0, 0.0, 17.65], [0.0, 2.3, 19.67], [2.0, 1.15, 20.28], [0.0, 2.3, 22.04], [1.99, 1.15, 22.65], [1.99, 3.46, 24.69], [-0.01, 2.31, 26.73], [1.99, 1.16, 27.31], [1.94, 1.16, 52.4], [3.93, 0.01, 51.11], [3.93, 0.01, 48.32], [1.93, 1.16, 47.03], [3.93, 0.01, 43.91], [-0.06, 2.31, 42.62], [-0.06, 2.31, 39.83], [3.93, 0.01, 38.54], [-0.06, 2.31, 35.41], [1.93, 1.16, 34.13], [1.95, 1.15, 31.34], [-0.05, 2.31, 30.07]], "largest_force_eV_per_A": 0.023}, "notes_on_the_results": {"warnings": ["In r²SCAN's narrower gaps the two crystals' bands overlap, so charge that passes between them may make the offsets too small."]}, "run_times": ["structure search with the learned potential PET-MAD and D3 (27 atoms): 89 s on 16 vCPUs (AMD EPYC).", "r²SCAN+rVV10 potentials and edges of a bulk crystal in our DFT code, 2 runs (4 to 5 atoms): 5 to 8 s each on 16 vCPUs (AMD EPYC, Intel Xeon).", "HSE06 band edges of a bulk crystal in our DFT code (5 atoms): 28 s on 16 vCPUs (AMD EPYC).", "HSE06 band edges of a bulk crystal in our DFT code (4 atoms): 13 s on 16 vCPUs (AMD EPYC).", "r²SCAN+rVV10 relaxation of a slab in our DFT code, 3 runs (12 to 27 atoms): 27 to 319 s each on 16 vCPUs (AMD EPYC, Intel Xeon).", "r²SCAN+rVV10 single point of a slab in our DFT code, 3 runs (12 to 27 atoms): 8 to 73 s each on 16 vCPUs (AMD EPYC)."]}